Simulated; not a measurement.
{"series": "Thermal ALD on Mo(321) from MoCl5", "what_changes": "the co-reactant", "about": "These values are gathered from the members' own records, and the series may have further members that aren't given here. A pair of members is compared in the methods that have both. The methods disagree on it if two put it in opposite orders, each by more than any stated margin, and it's otherwise too close to tell if one is within that margin. Signs are counted likewise. A percentage is null where the mean size is within the margin. Agreement between methods doesn't show that they're right.", "quantities": [{"quantity": "the lowest temperature at which the film grows, limited or not, in K", "methods_and_checks": ["Our own mean-field simulations of thermal ALD on one face of the film, every 25 °C from 50 to 650 °C, with rate constants from plane-wave DFT: rev-vdW-DF2's structures and vibrations, and each functional's single points. Doses are 10 Pa of the precursor for 2 s and 100 Pa of each co-reactant for 10 s. optB88-vdW is close kin to rev-vdW-DF2, and RPBE has no dispersion, which can give a molecule a false barrier to landing. The model has only the film's own surface and buries free carbon only where a quantity says so, so it can miss the decomposition that ends a real window. It assumes that by-products never return, so that an uphill cycle can run, that a dose of Si or B limits itself, and that just one layer of a compound film can react in a cycle, and mixes freely. It also assumes that H and a co-reactant's own species don't crowd the precursor's, though in DFT's layers they do. Many windows rest on that, so a note gives rev-vdW-DF2's value with shared crowding where it differs. Each cycle has its own list of steps, whose choice can change a carbon-bearing precursor's growth hundreds of times, and decide whether there is any. A full layer can jam, since a step's products need their whole size in it, which can give a false lack of growth. Growth can be very sensitive to those sizes: making one residue 7% smaller cut one cycle's a hundredfold, and giving fragments that differ only in H their own sizes, in place of one, moved some onsets by over 200 K, in several functionals alike. Growth counts as the film's where it's near its composition, the precursor doesn't go on depositing with its residues, and no one foreign solid stays favoured, with over one atom a nm² of its foreign elements on the face, through all the doses (in unlimited growth, the precursor's) of the last cycle, or of most of the last ones where they swing. One usually is after some dose, so a real film may be impure. Growth doesn't count as self-limited where a longer dose of the precursor, or of a co-reactant with Al or Zn, was found to raise the deposit steeply, to several layers. All four functionals put every checked deposition from a halide, a carbonyl or RuO4 too far uphill, by about half of its enthalpy's mean size, so a lack of growth, or etching, may be false even where they agree. This model missed our pass mark against published processes (70% of each outcome right, and temperatures within 50 K, better than guessing their median and 75% in order). So did an earlier version, whose cases guided its changes. It ran at its own doses, on flat faces, and is fitted to no case, but wasn't built blind to any. Growth counted, self-limited or not, at any temperature that the paper tried, unless one foreign solid stayed favoured. The figures are rev-vdW-DF2's. Its new cases are too few for a pass. Of 6 processes that grew the metal, it grew it in 3, but all of those are just old cases with one more dose. In 6 that grew an oxide or a nitride, it grew no metal, but nothing else either. For 7 precursors, its temperatures of decomposition were a mean 219 K from the published ones (42% of the absolute temperature; +162 K with its sign), or 120 K (23%; +40 K) if their carbon can become graphite, against 85 K for guessing their median. Many of the published ones are only upper bounds, and one is disputed. On the old cases, which are no test of the changes, it grew the metal in 19 of the 24 that did (RPBE in 4, and rev-vdW-DF2 in 2 if every adsorbate crowds every other), and wrongly in 3 of the 11 that didn't. It was off by 78 K (16%; +58 K) in 18 lowest reported temperatures of growth, against 47 K for guessing, and by 267 K (50%; +255 K) in 8 of decomposition, or 126 K (24%; +37 K) with graphite, against 86 K. Temperatures outside 50 to 650 °C count as those ends, and without graphite 9 of the 15 precursors didn't decompose below 650 °C. Most of the processes that grew the metal burn the ligands of Ru, Rh or Ir, and none confirms the model's growth from a chloride, or of a silicide or an aluminide. The model also missed our pass mark on published processes for Co, Cu, Ni, Pt, W and four nitrides, with no silicide or aluminide among them. They were listed beforehand, but the model was then changed after runs on closely related cycles, and a few weren't calculated. In rev-vdW-DF2 it grew the metal in 13 of 15 that did (7 if every adsorbate crowds every other, and 4 in RPBE), though two of those were only a Cu precursor's own decomposition. The count stayed at 13 until more of nitrogen's steps were added, which made it 14, but that came after these results had been seen, so the gain is no test. It grew the metal in just 2 of 12 more that had been set aside as poorer tests. It grew a conducting nitride in 2 of 10 that did, and only from 450 °C. Of 28 that gave an oxide, another nitride or nothing, it wrongly grew the conductor in 11 (4 with that crowding), and nothing in 14. With O₂ or O₃ as the only co-reactant, all 12 processes of Co, Cu, Ni and W really gave oxides, but it gave the metal in 7. It was off by a mean 122 K (23% of the absolute temperature; +89 K with its sign) in 11 lowest reported temperatures of growth, most of all on the nitrides, against 79 K for guessing their median. In 11 temperatures of decomposition, many only bounds and none on Cu or Ni, it was off by 264 K (51%; +264 K), or 135 K (26%; +84 K) with graphite, against 66 K. Those figures count as 650 °C the 2 that didn't grow below that, and the 7 that didn't decompose (1 with graphite)."], "members": [{"member": "Al(CH3)3", "note": "None up to 923 K in rev-vdW-DF2, r²SCAN+rVV10, optB88-vdW and RPBE. In the model all sites are alike, and each fragment and top has the best place that was found, so on this face every site can act as the step's edge, and the terraces have no paths of their own. Up to 400 °C the film is etched as MoCl4 in only some functionals (400 °C in RPBE), so that may be their error. Near or below the simulated amounts of C*, DFT's layers rebuild the face or react, so their saturation is unsure, and a real face may go on reacting."}, {"member": "B2H6", "note": "With shared crowding, none. At 325 °C rev-vdW-DF2 favours solid MoCl2 after MoCl5, by 0.42 eV an atom; and B after B2H6, by 2.59 eV an atom. The model keeps such atoms on top, for another dose to remove, so a real film may be less pure, or that solid. In the model all sites are alike, and each fragment and top has the best place that was found, so on this face every site can act as the step's edge, and the terraces have no paths of their own. Up to 400 °C the film is etched as MoCl4 in only some functionals (175 and 350 to 400 °C in RPBE), so that may be their error. Near or below the simulated amounts of B*, DFT's layers rebuild the face or react, so their saturation is unsure, and a real face may go on reacting.", "rev-vdW-DF2": 523.0, "r²SCAN+rVV10": 548.0, "optB88-vdW": 498.0, "RPBE": 498.0}, {"member": "CH3OH", "note": "None up to 923 K in rev-vdW-DF2, r²SCAN+rVV10, optB88-vdW and RPBE. In the model all sites are alike, and each fragment and top has the best place that was found, so on this face every site can act as the step's edge, and the terraces have no paths of their own. Up to 400 °C the film is etched as MoCl4 in only some functionals (400 °C in optB88-vdW; 250 to 400 °C in RPBE), so that may be their error."}, {"member": "H2", "note": "None up to 923 K in RPBE. With shared crowding, none. At 450 °C rev-vdW-DF2 favours solid MoCl2 after MoCl5, by 0.34 eV an atom. The model keeps such atoms on top, for another dose to remove, so a real film may be less pure, or that solid. Its outcome depends on steps whose tops weren't found. In the model all sites are alike, and each fragment and top has the best place that was found, so on this face every site can act as the step's edge, and the terraces have no paths of their own. Up to 400 °C the film is etched as MoCl4 in only some functionals (250 to 400 °C in RPBE), so that may be their error.", "rev-vdW-DF2": 723.0, "r²SCAN+rVV10": 798.0, "optB88-vdW": 773.0}, {"member": "H2O", "note": "None up to 923 K in rev-vdW-DF2, r²SCAN+rVV10, optB88-vdW and RPBE. In the model all sites are alike, and each fragment and top has the best place that was found, so on this face every site can act as the step's edge, and the terraces have no paths of their own. Up to 400 °C the film is etched as MoCl4 in only some functionals (250 to 400 °C in RPBE), so that may be their error. Near or below the simulated amounts of O*, DFT's layers rebuild the face or react, so their saturation is unsure, and a real face may go on reacting."}, {"member": "HCOOH", "note": "None up to 923 K in rev-vdW-DF2, r²SCAN+rVV10, optB88-vdW and RPBE. In the model all sites are alike, and each fragment and top has the best place that was found, so on this face every site can act as the step's edge, and the terraces have no paths of their own."}, {"member": "N2H4", "note": "None up to 923 K in optB88-vdW and RPBE. With shared crowding, none. At 550 °C rev-vdW-DF2 favours solid MoCl2 after MoCl5, by 0.28 eV an atom; and Mo2N after N2H4, by 0.09 eV an atom. The model keeps such atoms on top, for another dose to remove, so a real film may be less pure, or that solid. In the model all sites are alike, and each fragment and top has the best place that was found, so on this face every site can act as the step's edge, and the terraces have no paths of their own. Up to 400 °C the film is etched as MoCl4 in only some functionals (250 to 400 °C in RPBE), so that may be their error. Near or below the simulated amounts of N*, DFT's layers rebuild the face or react, so their saturation is unsure, and a real face may go on reacting.", "rev-vdW-DF2": 823.0, "r²SCAN+rVV10": 898.0}, {"member": "NH3", "note": "None up to 923 K in rev-vdW-DF2, r²SCAN+rVV10, optB88-vdW and RPBE. In the model all sites are alike, and each fragment and top has the best place that was found, so on this face every site can act as the step's edge, and the terraces have no paths of their own. Up to 400 °C the film is etched as MoCl4 in only some functionals (250 to 400 °C in RPBE), so that may be their error. Near or below the simulated amounts of N*, DFT's layers rebuild the face or react, so their saturation is unsure, and a real face may go on reacting."}, {"member": "O2", "note": "None up to 923 K in rev-vdW-DF2, r²SCAN+rVV10, optB88-vdW and RPBE. In the model all sites are alike, and each fragment and top has the best place that was found, so on this face every site can act as the step's edge, and the terraces have no paths of their own. Near or below the simulated amounts of O*, DFT's layers rebuild the face or react, so their saturation is unsure, and a real face may go on reacting."}, {"member": "O2 and then H2", "note": "None up to 923 K in rev-vdW-DF2, r²SCAN+rVV10, optB88-vdW and RPBE. In the model all sites are alike, and each fragment and top has the best place that was found, so on this face every site can act as the step's edge, and the terraces have no paths of their own. Near or below the simulated amounts of O*, DFT's layers rebuild the face or react, so their saturation is unsure, and a real face may go on reacting."}, {"member": "Si2H6", "note": "With shared crowding, 648 K. The cycles already deposit from 348 K in optB88-vdW (solid Mo3Si), and only the favouring of that solid keeps this from counting. How much of it would form wasn't calculated. At 300 °C rev-vdW-DF2 favours solid MoCl2 after MoCl5, by 0.43 eV an atom; and MoSi2 after Si2H6, by 1.06 eV an atom. The model keeps such atoms on top, for another dose to remove, so a real film may be less pure, or that solid. In the model all sites are alike, and each fragment and top has the best place that was found, so on this face every site can act as the step's edge, and the terraces have no paths of their own. MoCl4 leaves as fast as its vapour pressure in the model allows at 75 °C in optB88-vdW. That rate is an upper bound, and the pressure can be several powers of ten off, so any etching, onset or end of growth there is unsure. Up to 400 °C the film is etched as MoCl4 in only some functionals (350 to 400 °C in RPBE), so that may be their error.", "rev-vdW-DF2": 473.0, "r²SCAN+rVV10": 523.0, "optB88-vdW": 473.0, "RPBE": 398.0}, {"member": "SiH4", "note": "With shared crowding, 573 K. The cycles already deposit from 348 K in optB88-vdW (solid Mo3Si), and only the favouring of that solid keeps this from counting. How much of it would form wasn't calculated. At 300 °C rev-vdW-DF2 favours solid MoCl2 after MoCl5, by 0.43 eV an atom; and MoSi2 after SiH4, by 1.07 eV an atom. The model keeps such atoms on top, for another dose to remove, so a real film may be less pure, or that solid. In the model all sites are alike, and each fragment and top has the best place that was found, so on this face every site can act as the step's edge, and the terraces have no paths of their own. MoCl4 leaves as fast as its vapour pressure in the model allows at 75 °C in optB88-vdW. That rate is an upper bound, and the pressure can be several powers of ten off, so any etching, onset or end of growth there is unsure. Up to 400 °C the film is etched as MoCl4 in only some functionals (350 to 400 °C in RPBE), so that may be their error.", "rev-vdW-DF2": 473.0, "r²SCAN+rVV10": 523.0, "optB88-vdW": 473.0, "RPBE": 398.0}], "agreement": {"margin": 25.0, "all methods but RPBE": {"on_each_member's_sign": {"agree": 5, "disagree": 0}, "on_each_pair's_order": {"agree": 7, "disagree": 0, "too_close_to_tell": 3}}, "all methods": {"on_each_member's_sign": {"agree": 5, "disagree": 0}, "on_each_pair's_order": {"agree": 7, "disagree": 0, "too_close_to_tell": 3}}, "r²SCAN+rVV10 against rev-vdW-DF2": {"on_each_member's_sign": {"agree": 5, "disagree": 0}, "on_each_pair's_order": {"agree": 7, "disagree": 0, "too_close_to_tell": 3}, "mean_difference": 55.0, "mean_absolute_difference_as_percent_of_the_mean_size": 9.1, "mean_absolute_difference_in_changes_between_members_as_percent_of_their_mean_size": 13.2}, "optB88-vdW against rev-vdW-DF2": {"on_each_member's_sign": {"agree": 4, "disagree": 0}, "on_each_pair's_order": {"agree": 3, "disagree": 0, "too_close_to_tell": 3}, "mean_difference": 6.25, "mean_absolute_difference_as_percent_of_the_mean_size": 3.4, "mean_absolute_difference_in_changes_between_members_as_percent_of_their_mean_size": 28.1}, "RPBE against rev-vdW-DF2": {"on_each_member's_sign": {"agree": 3, "disagree": 0}, "on_each_pair's_order": {"agree": 2, "disagree": 0, "too_close_to_tell": 1}, "mean_difference": -58.3, "mean_absolute_difference_as_percent_of_the_mean_size": 11.9, "mean_absolute_difference_in_changes_between_members_as_percent_of_their_mean_size": 100.0}}}, {"quantity": "the width of the film's window of self-limited growth up to 400 °C, in K (25 for each temperature in it)", "methods_and_checks": ["Our own mean-field simulations of thermal ALD on one face of the film, every 25 °C from 50 to 650 °C, with rate constants from plane-wave DFT: rev-vdW-DF2's structures and vibrations, and each functional's single points. Doses are 10 Pa of the precursor for 2 s and 100 Pa of each co-reactant for 10 s. optB88-vdW is close kin to rev-vdW-DF2, and RPBE has no dispersion, which can give a molecule a false barrier to landing. The model has only the film's own surface and buries free carbon only where a quantity says so, so it can miss the decomposition that ends a real window. It assumes that by-products never return, so that an uphill cycle can run, that a dose of Si or B limits itself, and that just one layer of a compound film can react in a cycle, and mixes freely. It also assumes that H and a co-reactant's own species don't crowd the precursor's, though in DFT's layers they do. Many windows rest on that, so a note gives rev-vdW-DF2's value with shared crowding where it differs. Each cycle has its own list of steps, whose choice can change a carbon-bearing precursor's growth hundreds of times, and decide whether there is any. A full layer can jam, since a step's products need their whole size in it, which can give a false lack of growth. Growth can be very sensitive to those sizes: making one residue 7% smaller cut one cycle's a hundredfold, and giving fragments that differ only in H their own sizes, in place of one, moved some onsets by over 200 K, in several functionals alike. Growth counts as the film's where it's near its composition, the precursor doesn't go on depositing with its residues, and no one foreign solid stays favoured, with over one atom a nm² of its foreign elements on the face, through all the doses (in unlimited growth, the precursor's) of the last cycle, or of most of the last ones where they swing. One usually is after some dose, so a real film may be impure. Growth doesn't count as self-limited where a longer dose of the precursor, or of a co-reactant with Al or Zn, was found to raise the deposit steeply, to several layers. All four functionals put every checked deposition from a halide, a carbonyl or RuO4 too far uphill, by about half of its enthalpy's mean size, so a lack of growth, or etching, may be false even where they agree. This model missed our pass mark against published processes (70% of each outcome right, and temperatures within 50 K, better than guessing their median and 75% in order). So did an earlier version, whose cases guided its changes. It ran at its own doses, on flat faces, and is fitted to no case, but wasn't built blind to any. Growth counted, self-limited or not, at any temperature that the paper tried, unless one foreign solid stayed favoured. The figures are rev-vdW-DF2's. Its new cases are too few for a pass. Of 6 processes that grew the metal, it grew it in 3, but all of those are just old cases with one more dose. In 6 that grew an oxide or a nitride, it grew no metal, but nothing else either. For 7 precursors, its temperatures of decomposition were a mean 219 K from the published ones (42% of the absolute temperature; +162 K with its sign), or 120 K (23%; +40 K) if their carbon can become graphite, against 85 K for guessing their median. Many of the published ones are only upper bounds, and one is disputed. On the old cases, which are no test of the changes, it grew the metal in 19 of the 24 that did (RPBE in 4, and rev-vdW-DF2 in 2 if every adsorbate crowds every other), and wrongly in 3 of the 11 that didn't. It was off by 78 K (16%; +58 K) in 18 lowest reported temperatures of growth, against 47 K for guessing, and by 267 K (50%; +255 K) in 8 of decomposition, or 126 K (24%; +37 K) with graphite, against 86 K. Temperatures outside 50 to 650 °C count as those ends, and without graphite 9 of the 15 precursors didn't decompose below 650 °C. Most of the processes that grew the metal burn the ligands of Ru, Rh or Ir, and none confirms the model's growth from a chloride, or of a silicide or an aluminide. The model also missed our pass mark on published processes for Co, Cu, Ni, Pt, W and four nitrides, with no silicide or aluminide among them. They were listed beforehand, but the model was then changed after runs on closely related cycles, and a few weren't calculated. In rev-vdW-DF2 it grew the metal in 13 of 15 that did (7 if every adsorbate crowds every other, and 4 in RPBE), though two of those were only a Cu precursor's own decomposition. The count stayed at 13 until more of nitrogen's steps were added, which made it 14, but that came after these results had been seen, so the gain is no test. It grew the metal in just 2 of 12 more that had been set aside as poorer tests. It grew a conducting nitride in 2 of 10 that did, and only from 450 °C. Of 28 that gave an oxide, another nitride or nothing, it wrongly grew the conductor in 11 (4 with that crowding), and nothing in 14. With O₂ or O₃ as the only co-reactant, all 12 processes of Co, Cu, Ni and W really gave oxides, but it gave the metal in 7. It was off by a mean 122 K (23% of the absolute temperature; +89 K with its sign) in 11 lowest reported temperatures of growth, most of all on the nitrides, against 79 K for guessing their median. In 11 temperatures of decomposition, many only bounds and none on Cu or Ni, it was off by 264 K (51%; +264 K), or 135 K (26%; +84 K) with graphite, against 66 K. Those figures count as 650 °C the 2 that didn't grow below that, and the 7 that didn't decompose (1 with graphite)."], "members": [{"member": "Al(CH3)3", "note": "In the model all sites are alike, and each fragment and top has the best place that was found, so on this face every site can act as the step's edge, and the terraces have no paths of their own. Up to 400 °C the film is etched as MoCl4 in only some functionals (400 °C in RPBE), so that may be their error. Near or below the simulated amounts of C*, DFT's layers rebuild the face or react, so their saturation is unsure, and a real face may go on reacting.", "rev-vdW-DF2": 0.0, "r²SCAN+rVV10": 0.0, "optB88-vdW": 0.0, "RPBE": 0.0}, {"member": "B2H6", "note": "With shared crowding, 0 K. At 325 °C rev-vdW-DF2 favours solid MoCl2 after MoCl5, by 0.42 eV an atom; and B after B2H6, by 2.59 eV an atom. The model keeps such atoms on top, for another dose to remove, so a real film may be less pure, or that solid. In the model all sites are alike, and each fragment and top has the best place that was found, so on this face every site can act as the step's edge, and the terraces have no paths of their own. Up to 400 °C the film is etched as MoCl4 in only some functionals (175 and 350 to 400 °C in RPBE), so that may be their error. Near or below the simulated amounts of B*, DFT's layers rebuild the face or react, so their saturation is unsure, and a real face may go on reacting.", "rev-vdW-DF2": 175.0, "r²SCAN+rVV10": 150.0, "optB88-vdW": 200.0, "RPBE": 125.0}, {"member": "CH3OH", "note": "In the model all sites are alike, and each fragment and top has the best place that was found, so on this face every site can act as the step's edge, and the terraces have no paths of their own. Up to 400 °C the film is etched as MoCl4 in only some functionals (400 °C in optB88-vdW; 250 to 400 °C in RPBE), so that may be their error.", "rev-vdW-DF2": 0.0, "r²SCAN+rVV10": 0.0, "optB88-vdW": 0.0, "RPBE": 0.0}, {"member": "H2", "note": "Its outcome depends on steps whose tops weren't found. In the model all sites are alike, and each fragment and top has the best place that was found, so on this face every site can act as the step's edge, and the terraces have no paths of their own. Up to 400 °C the film is etched as MoCl4 in only some functionals (250 to 400 °C in RPBE), so that may be their error.", "rev-vdW-DF2": 0.0, "r²SCAN+rVV10": 0.0, "optB88-vdW": 0.0, "RPBE": 0.0}, {"member": "H2O", "note": "In the model all sites are alike, and each fragment and top has the best place that was found, so on this face every site can act as the step's edge, and the terraces have no paths of their own. Up to 400 °C the film is etched as MoCl4 in only some functionals (250 to 400 °C in RPBE), so that may be their error. Near or below the simulated amounts of O*, DFT's layers rebuild the face or react, so their saturation is unsure, and a real face may go on reacting.", "rev-vdW-DF2": 0.0, "r²SCAN+rVV10": 0.0, "optB88-vdW": 0.0, "RPBE": 0.0}, {"member": "HCOOH", "note": "In the model all sites are alike, and each fragment and top has the best place that was found, so on this face every site can act as the step's edge, and the terraces have no paths of their own.", "rev-vdW-DF2": 0.0, "r²SCAN+rVV10": 0.0, "optB88-vdW": 0.0, "RPBE": 0.0}, {"member": "N2H4", "note": "In the model all sites are alike, and each fragment and top has the best place that was found, so on this face every site can act as the step's edge, and the terraces have no paths of their own. Up to 400 °C the film is etched as MoCl4 in only some functionals (250 to 400 °C in RPBE), so that may be their error. Near or below the simulated amounts of N*, DFT's layers rebuild the face or react, so their saturation is unsure, and a real face may go on reacting.", "rev-vdW-DF2": 0.0, "r²SCAN+rVV10": 0.0, "optB88-vdW": 0.0, "RPBE": 0.0}, {"member": "NH3", "note": "In the model all sites are alike, and each fragment and top has the best place that was found, so on this face every site can act as the step's edge, and the terraces have no paths of their own. Up to 400 °C the film is etched as MoCl4 in only some functionals (250 to 400 °C in RPBE), so that may be their error. Near or below the simulated amounts of N*, DFT's layers rebuild the face or react, so their saturation is unsure, and a real face may go on reacting.", "rev-vdW-DF2": 0.0, "r²SCAN+rVV10": 0.0, "optB88-vdW": 0.0, "RPBE": 0.0}, {"member": "O2", "note": "In the model all sites are alike, and each fragment and top has the best place that was found, so on this face every site can act as the step's edge, and the terraces have no paths of their own. Near or below the simulated amounts of O*, DFT's layers rebuild the face or react, so their saturation is unsure, and a real face may go on reacting.", "rev-vdW-DF2": 0.0, "r²SCAN+rVV10": 0.0, "optB88-vdW": 0.0, "RPBE": 0.0}, {"member": "O2 and then H2", "note": "In the model all sites are alike, and each fragment and top has the best place that was found, so on this face every site can act as the step's edge, and the terraces have no paths of their own. Near or below the simulated amounts of O*, DFT's layers rebuild the face or react, so their saturation is unsure, and a real face may go on reacting.", "rev-vdW-DF2": 0.0, "r²SCAN+rVV10": 0.0, "optB88-vdW": 0.0, "RPBE": 0.0}, {"member": "Si2H6", "note": "With shared crowding, 50 K. At 300 °C rev-vdW-DF2 favours solid MoCl2 after MoCl5, by 0.43 eV an atom; and MoSi2 after Si2H6, by 1.06 eV an atom. The model keeps such atoms on top, for another dose to remove, so a real film may be less pure, or that solid. In the model all sites are alike, and each fragment and top has the best place that was found, so on this face every site can act as the step's edge, and the terraces have no paths of their own. MoCl4 leaves as fast as its vapour pressure in the model allows at 75 °C in optB88-vdW. That rate is an upper bound, and the pressure can be several powers of ten off, so any etching, onset or end of growth there is unsure. Up to 400 °C the film is etched as MoCl4 in only some functionals (350 to 400 °C in RPBE), so that may be their error.", "rev-vdW-DF2": 225.0, "r²SCAN+rVV10": 175.0, "optB88-vdW": 225.0, "RPBE": 225.0}, {"member": "SiH4", "note": "With shared crowding, 125 K. At 300 °C rev-vdW-DF2 favours solid MoCl2 after MoCl5, by 0.43 eV an atom; and MoSi2 after SiH4, by 1.07 eV an atom. The model keeps such atoms on top, for another dose to remove, so a real film may be less pure, or that solid. In the model all sites are alike, and each fragment and top has the best place that was found, so on this face every site can act as the step's edge, and the terraces have no paths of their own. MoCl4 leaves as fast as its vapour pressure in the model allows at 75 °C in optB88-vdW. That rate is an upper bound, and the pressure can be several powers of ten off, so any etching, onset or end of growth there is unsure. Up to 400 °C the film is etched as MoCl4 in only some functionals (350 to 400 °C in RPBE), so that may be their error.", "rev-vdW-DF2": 225.0, "r²SCAN+rVV10": 175.0, "optB88-vdW": 225.0, "RPBE": 225.0}], "agreement": {"margin": 25.0, "all methods but RPBE": {"on_each_member's_sign": {"agree": 3, "disagree": 0, "too_close_to_tell": 9}, "on_each_pair's_order": {"agree": 27, "disagree": 0, "too_close_to_tell": 39}}, "all methods": {"on_each_member's_sign": {"agree": 3, "disagree": 0, "too_close_to_tell": 9}, "on_each_pair's_order": {"agree": 27, "disagree": 0, "too_close_to_tell": 39}}, "r²SCAN+rVV10 against rev-vdW-DF2": {"on_each_member's_sign": {"agree": 3, "disagree": 0, "too_close_to_tell": 9}, "on_each_pair's_order": {"agree": 27, "disagree": 0, "too_close_to_tell": 39}, "mean_difference": -10.4, "mean_absolute_difference_as_percent_of_the_mean_size": 20.0, "mean_absolute_difference_in_changes_between_members_as_percent_of_their_mean_size": 20.5}, "optB88-vdW against rev-vdW-DF2": {"on_each_member's_sign": {"agree": 3, "disagree": 0, "too_close_to_tell": 9}, "on_each_pair's_order": {"agree": 27, "disagree": 0, "too_close_to_tell": 39}, "mean_difference": 2.08, "mean_absolute_difference_as_percent_of_the_mean_size": 4.0, "mean_absolute_difference_in_changes_between_members_as_percent_of_their_mean_size": 4.8}, "RPBE against rev-vdW-DF2": {"on_each_member's_sign": {"agree": 3, "disagree": 0, "too_close_to_tell": 9}, "on_each_pair's_order": {"agree": 29, "disagree": 0, "too_close_to_tell": 37}, "mean_difference": -4.17, "mean_absolute_difference_as_percent_of_the_mean_size": 8.0, "mean_absolute_difference_in_changes_between_members_as_percent_of_their_mean_size": 9.6}}}]}